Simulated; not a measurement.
{"title": "Ordered monolayers of R–SO₃H (R = octadecyl) on bare Cu(100)", "method": "Plane-wave PAW DFT in VASP 6.6.1, at 0 K with no vibrations. rev-vdW-DF2 relaxed the structures, and r²SCAN+rVV10, optB88-vdW and BEEF-vdW are single points on those. The three vdW-DFs use VASP's recommended PAW datasets at 500 eV, and r²SCAN+rVV10 harder ones at 600 eV. The single points have real-space projectors, a dipole correction and on a metal a finer mesh of k-points than the relaxations. Smearing is Gaussian, of 0.15 eV on a metal and otherwise 0.03, and energies are extrapolated to none. At each density, rigid molecules with extended chains were packed from random starts, the learned potential PET-MAD-S with D3 relaxed and varied the best of those, and DFT relaxed the lowest few. The free molecule is the lowest of up to four conformers, with its chain extended.", "known_errors": "This kind of calculation missed our marks against measured monolayers, each of which was compared at its measured density, or else at the one with the lowest energy per molecule. For 33 layers the change of work function was off by 0.5 to 0.6 eV (69 to 87%, by the functional), mostly too negative, which is about as poor as guessing one value. Only 8 of those were measured from a clean face, and there rev-vdW-DF2 was off by 0.4 eV (56%). The tilts of 22 were off by 23° (109%), mostly too large. The thicknesses of 13 were off by 18%, and the densities of 18 by 19%, both mostly too small. The energies are unchecked. A second, harder search of 55 random layers found a packing over 0.1 eV lower for 3 of them, by up to 0.3 eV (16%). It moved their changes of work function, which depend strongly on the packing, by about 0.14 eV (12%) on average, and by up to 1.6 eV. Finer k-points moved 16 layers' energies by at most 0.02 eV (0.3% on average). The layer is a perfect crystal with at most three molecules in its cell, on a flat face. So small a cell can space the heads unevenly, which overstates a layer's crowding. A real layer has disordered chains, domains and pinholes, and may rebuild the face, as thiolates do on Cu, Ag and Au by binding adatoms. The search started from the stated form of the head, with acidic protons free to move, so another form may be lower. No barrier to forming the layer, or to its falling apart, was calculated. The energies leave out the entropy that a gas loses on binding, and any solvent, so they don't by themselves say which density forms. ", "face": {"name": "bare Cu(100)", "made": "The slab was cut from the bulk crystal, with 4 atomic layers. The lowest 2 are held at the bulk's places. It keeps the lattice constants of r²SCAN+rVV10, and was relaxed again in each layer's own cell."}, "molecule": {"formula": "C₁₈H₃₈O₃S", "smiles": "OS(=O)(=O)CCCCCCCCCCCCCCCCCC", "R": "octadecyl"}, "equation": "R–SO₃H → RSO₃* + ½ H₂", "notation": "* marks what is on the face, and a negative energy is downhill from the clean face and the gas. A tilt is from the face's normal, and the thickness runs from the clean face's highest atom to each molecule's highest, both other than H, and is averaged over the cell's molecules. The change of work function is that of the vacuum level over the face, against that under the slab.", "layers": [{"molecules_per_nm²": 5.26, "area_per_molecule_Å²": 19.0, "molecules_in_the_cell": 2, "k_points": "8×6", "energy_of_the_equation_per_molecule_eV": {"rev-vdW-DF2": -2.73, "r²SCAN+rVV10": -3.13, "optB88-vdW": -3.52, "BEEF-vdW": -1.84}, "energy_per_area_in_rev-vdW-DF2_eV_per_nm²": -14.3, "change_of_work_function_eV": {"rev-vdW-DF2": -0.62, "r²SCAN+rVV10": -0.62, "optB88-vdW": -0.59, "BEEF-vdW": -0.42}, "work_function_of_the_clean_slab_eV": {"rev-vdW-DF2": 4.82, "r²SCAN+rVV10": 4.66, "optB88-vdW": 4.83, "BEEF-vdW": 4.74}, "tilt_of_each_tail_degrees": [27, 28], "thickness_Å": 23.3, "gauche_bonds_within_the_cell's_tails": 0, "each_molecule's_bonds_to_the_face_Å": ["O–Cu 1.98, O–Cu 2.13", "O–Cu 2.03, O–Cu 2.03, O–Cu 2.19, O–Cu 2.19"], "packings_relaxed_with_the_potential": 78, "DFT's_other_packings_above_it_eV_per_molecule": [0.06]}, {"molecules_per_nm²": 4.51, "area_per_molecule_Å²": 22.2, "molecules_in_the_cell": 2, "k_points": "5×7", "energy_of_the_equation_per_molecule_eV": {"rev-vdW-DF2": -2.83, "r²SCAN+rVV10": -3.17, "optB88-vdW": -3.6, "BEEF-vdW": -2.37}, "energy_per_area_in_rev-vdW-DF2_eV_per_nm²": -12.8, "change_of_work_function_eV": {"rev-vdW-DF2": -1.17, "r²SCAN+rVV10": -1.2, "optB88-vdW": -1.14, "BEEF-vdW": -0.98}, "work_function_of_the_clean_slab_eV": {"rev-vdW-DF2": 4.81, "r²SCAN+rVV10": 4.65, "optB88-vdW": 4.83, "BEEF-vdW": 4.73}, "tilt_of_each_tail_degrees": [35, 34], "thickness_Å": 21.8, "gauche_bonds_within_the_cell's_tails": 0, "each_molecule's_bonds_to_the_face_Å": ["O–Cu 2.05, O–Cu 2.08, O–Cu 2.10", "O–Cu 2.05, O–Cu 2.06, O–Cu 2.32"], "packings_relaxed_with_the_potential": 80, "DFT's_other_packings_above_it_eV_per_molecule": [0.09, 0.13]}, {"molecules_per_nm²": 3.94, "area_per_molecule_Å²": 25.4, "molecules_in_the_cell": 1, "k_points": "8×8", "energy_of_the_equation_per_molecule_eV": {"rev-vdW-DF2": -2.76, "r²SCAN+rVV10": -3.12, "optB88-vdW": -3.54, "BEEF-vdW": -2.03}, "energy_per_area_in_rev-vdW-DF2_eV_per_nm²": -10.9, "change_of_work_function_eV": {"rev-vdW-DF2": 0.21, "r²SCAN+rVV10": 0.2, "optB88-vdW": 0.21, "BEEF-vdW": 0.39}, "work_function_of_the_clean_slab_eV": {"rev-vdW-DF2": 4.86, "r²SCAN+rVV10": 4.7, "optB88-vdW": 4.88, "BEEF-vdW": 4.77}, "tilt_of_each_tail_degrees": [48], "thickness_Å": 18.5, "gauche_bonds_within_the_cell's_tails": 0, "each_molecule's_bonds_to_the_face_Å": ["O–Cu 2.03, O–Cu 2.10, O–Cu 2.12"], "packings_relaxed_with_the_potential": 80, "DFT's_other_packings_above_it_eV_per_molecule": [0.07, 0.13]}], "between_the_densities": {"molecules_per_nm²_with_the_lowest_energy_per_molecule": {"rev-vdW-DF2": 4.51, "r²SCAN+rVV10": 4.51, "optB88-vdW": 4.51, "BEEF-vdW": 4.51}, "one_density_is_within_0.05_eV_of_the_lowest_in_every_method": true, "energy_of_each_added_molecule_eV": {"from 3.94 to 4.51 per nm²": {"rev-vdW-DF2": -3.4, "r²SCAN+rVV10": -3.6, "optB88-vdW": -4.0, "BEEF-vdW": -4.8}, "from 4.51 to 5.26 per nm²": {"rev-vdW-DF2": -2.1, "r²SCAN+rVV10": -2.9, "optB88-vdW": -3.1, "BEEF-vdW": 1.3}}, "note": "An added molecule's energy is a small difference between two layers, which magnifies their errors several times."}, "structure_of_one_layer": {"molecules_per_nm²": 4.51, "cell_Å": [[-7.552, 2.518, 0.0], [-2.518, -5.035, 0.0], [0.0, 0.0, 48.0]], "atoms_Å": ["Cu -6.29 -1.26 1.00 held", "Cu -5.04 0.00 2.78 held", "Cu -3.79 1.24 4.63", "Cu -5.03 -2.53 6.34", "Cu -6.29 1.26 1.00 held", "Cu -7.55 -2.52 2.78 held", "Cu -6.32 -1.24 4.63", "Cu -5.07 -0.05 6.48", "Cu -3.78 -1.26 1.00 held", "Cu -2.52 0.00 2.78 held", "Cu -3.76 -3.79 4.64", "Cu -2.57 -2.47 6.46", "Cu -3.78 1.26 1.00 held", "Cu -5.04 -2.52 2.78 held", "Cu -3.77 -1.25 4.61", "Cu -2.52 0.06 6.45", "Cu -1.26 -1.26 1.00 held", "Cu 0.00 0.00 2.78 held", "Cu -8.81 -1.26 4.67", "Cu -7.58 0.01 6.49", "Cu -3.78 -3.78 1.00 held", "Cu -2.52 -2.52 2.78 held", "Cu -1.24 -1.26 4.66", "Cu 0.01 0.04 6.50", "Cu -8.81 -1.26 1.00 held", "Cu -7.55 0.00 2.78 held", "Cu -6.31 1.25 4.69", "Cu -7.48 -2.60 6.45", "O -9.84 -1.94 8.49", "S -8.46 -1.56 8.93", "O -7.47 -2.60 8.56", "O -8.05 -0.21 8.47", "C -8.53 -1.47 10.71", "C -7.22 -0.93 11.29", "C -7.28 -0.85 12.82", "C -6.00 -0.26 13.42", "C -6.03 -0.16 14.94", "C -4.75 0.44 15.53", "C -4.79 0.57 17.05", "C -3.51 1.18 17.64", "C -3.54 1.31 19.16", "C -2.26 1.90 19.74", "C -2.29 2.04 21.26", "C -1.01 2.63 21.85", "C -1.04 2.78 23.37", "C 0.24 3.37 23.96", "C 0.20 3.52 25.48", "C 1.48 4.11 26.07", "C 1.43 4.26 27.59", "C 2.72 4.84 28.17", "H -8.76 -2.50 11.05", "H -9.39 -0.82 10.92", "H -7.03 0.07 10.87", "H -6.38 -1.58 10.98", "H -7.45 -1.86 13.24", "H -8.14 -0.23 13.13", "H -5.13 -0.88 13.11", "H -5.83 0.74 12.99", "H -6.90 0.45 15.25", "H -6.19 -1.17 15.38", "H -3.88 -0.17 15.23", "H -4.59 1.44 15.09", "H -4.95 -0.43 17.50", "H -5.65 1.19 17.35", "H -3.34 2.17 17.18", "H -2.64 0.55 17.34", "H -3.72 0.32 19.61", "H -4.40 1.94 19.45", "H -1.39 1.27 19.45", "H -2.07 2.90 19.29", "H -2.48 1.05 21.72", "H -3.15 2.68 21.56", "H -0.15 2.00 21.56", "H -0.82 3.63 21.40", "H -1.23 1.78 23.83", "H -1.91 3.41 23.66", "H 1.10 2.74 23.67", "H 0.42 4.36 23.50", "H 0.00 2.53 25.94", "H -0.67 4.15 25.76", "H 1.67 5.10 25.61", "H 2.34 3.47 25.79", "H 0.57 4.90 27.87", "H 1.23 3.27 28.05", "H 2.93 5.84 27.75", "H 3.59 4.19 27.94", "H 2.66 4.95 29.27", "O -5.03 -0.52 8.48", "S -3.79 -0.95 9.19", "O -3.94 -2.21 9.90", "O -2.62 -0.98 8.23", "C -3.41 0.32 10.39", "C -2.34 -0.12 11.39", "C -2.13 0.94 12.48", "C -1.16 0.49 13.57", "C -0.87 1.60 14.59", "C 0.07 1.17 15.72", "C 0.39 2.31 16.70", "C 1.32 1.90 17.84", "C 1.64 3.04 18.80", "C 2.56 2.63 19.95", "C 2.89 3.78 20.90", "C 3.81 3.37 22.06", "C 4.13 4.52 23.02", "C 5.05 4.11 24.17", "C 5.37 5.26 25.13", "C 6.28 4.86 26.28", "C 6.59 6.01 27.24", "C 7.50 5.60 28.40", "H -4.37 0.53 10.88", "H -3.10 1.22 9.82", "H -1.40 -0.31 10.85", "H -2.66 -1.07 11.85", "H -3.10 1.18 12.94", "H -1.76 1.86 12.01", "H -1.57 -0.39 14.10", "H -0.21 0.15 13.12", "H -0.43 2.47 14.06", "H -1.82 1.96 15.02", "H -0.39 0.33 16.28", "H 1.01 0.78 15.29", "H -0.56 2.70 17.12", "H 0.85 3.15 16.14", "H 2.26 1.49 17.42", "H 0.85 1.06 18.41", "H 0.70 3.45 19.22", "H 2.11 3.87 18.23", "H 2.09 1.80 20.52", "H 3.51 2.22 19.53", "H 1.95 4.19 21.32", "H 3.37 4.60 20.34", "H 3.34 2.54 22.62", "H 4.75 2.96 21.65", "H 3.19 4.93 23.42", "H 4.61 5.34 22.45", "H 4.57 3.28 24.74", "H 5.99 3.70 23.76", "H 4.42 5.67 25.53", "H 5.84 6.08 24.56", "H 7.23 4.45 25.88", "H 5.81 4.03 26.85", "H 7.07 6.83 26.66", "H 5.65 6.43 27.63", "H 8.46 5.21 28.03", "H 7.02 4.81 29.01", "H 7.71 6.45 29.07"]}, "run_times": ["rev-vdW-DF2 relaxation of a molecule in VASP, with the learned potential PET-MAD-S choosing the steps, 3 runs (60 atoms): 833 to 1,070 s each on 32 vCPUs (AMD EPYC).", "single points of a molecule in VASP, in rev-vdW-DF2, optB88-vdW, BEEF-vdW (60 atoms): 626 s on 32 vCPUs (AMD EPYC).", "single points of a molecule in VASP, in r²SCAN+rVV10 (60 atoms): 760 s on 32 vCPUs (AMD EPYC).", "rev-vdW-DF2 relaxation of a molecule in VASP, with the learned potential PET-MAD-S choosing the steps (2 atoms): 160 s on 8 vCPUs (AMD EPYC).", "single points of a molecule in VASP, in rev-vdW-DF2, optB88-vdW, BEEF-vdW (2 atoms): 206 s on 8 vCPUs (AMD EPYC).", "single points of a molecule in VASP, in r²SCAN+rVV10 (2 atoms): 183 s on 8 vCPUs (AMD EPYC).", "search over packings with the learned potential PET-MAD-S and D3, 2 runs (142 to 146 atoms): 955 to 1,029 s each on 32 vCPUs (AMD EPYC).", "rev-vdW-DF2 relaxation in VASP, with the learned potential PET-MAD-S choosing the steps, 9 runs (75 to 146 atoms): 1,537 to 8,631 s each on 32 vCPUs (AMD EPYC, Intel Xeon).", "rev-vdW-DF2 relaxation in VASP, with the learned potential PET-MAD-S choosing the steps, 9 runs (16 to 28 atoms): 492 to 2,008 s each on 16 vCPUs (AMD EPYC).", "single points in VASP, in rev-vdW-DF2, optB88-vdW, BEEF-vdW, 5 runs (75 to 146 atoms): 1,183 to 4,935 s each on 32 vCPUs (AMD EPYC, Intel Xeon).", "single points in VASP, in rev-vdW-DF2, optB88-vdW, BEEF-vdW, 5 runs (16 to 28 atoms): 1,541 to 3,002 s each on 16 vCPUs (AMD EPYC, Intel Xeon).", "single points in VASP, in r²SCAN+rVV10, 6 runs (16 to 146 atoms): 1,252 to 4,258 s each on 32 vCPUs (AMD EPYC, Intel Xeon).", "single points in VASP, in rev-vdW-DF2, with spin, 3 runs (75 to 146 atoms): 1,519 to 2,232 s each on 32 vCPUs (AMD EPYC, Intel Xeon).", "search over packings with the learned potential PET-MAD-S and D3 (75 atoms): 466 s on 16 vCPUs (AMD EPYC)."]}